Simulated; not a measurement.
{"material": "amorphous Si₆₅La₂₁Sc₁₄ oxide", "family": "silicate, aluminate and oxynitride glasses", "design": {"Al": 0, "Mg": 0, "Sr": 0, "La": 21, "Y": 0, "Sc": 14, "Ta": 0, "Ti": 0, "nitrogen": 0}, "nominal_atomic_percent": {"Si": 23.01, "La": 7.43, "Sc": 4.96, "O": 64.6}, "method": "One small cell of this glass, which a learned potential quenched from the melt. r²SCAN in the DFT code relaxed the atoms without spin, in a cell whose volume the potential had set, and HSE06 was run on the result. A gap lies between a cell's highest filled and lowest empty levels at Γ, so tail and defect states count. The formation energy is from the elements' crystals and O₂ and N₂ molecules, with no correction. The quench is many orders of magnitude faster than any real melt's, and the glass has no hydrogen or pores, so a deposited film may be denser or lighter. This composition may crystallise or unmix when it is really melted.", "check_against_measurements": "None of these values has been checked against measurements.", "atoms_in_the_cell": {"La": 6, "O": 51, "Sc": 4, "Si": 18}, "shows_crystalline_order": false, "formation_energy_ev_per_atom": -3.185, "r2scan_gap_ev": 4.191, "hse06_gap_ev": 5.397, "relaxation": {"converged": true, "steps": 8, "energy_change_ev": -0.149, "largest_force_left_ev_per_angstrom": 0.044}, "structure_from_the_learned_potential": {"cubic_cell_side_angstrom": 10.46, "positions_angstrom": {"La": [[5.704, 9.351, 0.62], [3.892, 8.663, 4.577], [9.046, 3.276, 9.654], [1.52, 7.672, 9.715], [8.287, 7.718, 8.132], [7.75, 9.217, 3.968]], "O": [[9.097, 8.085, 5.831], [3.286, 3.427, 5.048], [5.528, 4.895, 3.755], [5.463, 5.2, 9.656], [0.536, 6.257, 5.438], [0.407, 9.183, 1.394], [1.443, 10.014, 9.093], [8.121, 9.606, 1.517], [3.917, 8.328, 9.694], [1.126, 4.388, 7.051], [4.704, 0.835, 10.315], [2.44, 8.189, 2.836], [4.925, 6.79, 7.647], [8.941, 2.445, 6.799], [7.529, 3.409, 3.032], [5.866, 9.202, 8.154], [9.584, 4.518, 1.846], [1.159, 2.175, 4.815], [6.689, 7.557, 10.009], [7.071, 2.592, 9.484], [0.708, 6.687, 1.433], [4.174, 4.032, 7.805], [7.06, 3.835, 5.584], [5.867, 7.56, 3.392], [3.506, 3.001, 10.104], [9.459, 8.617, 9.819], [8.577, 0.622, 4.861], [10.296, 0.176, 6.969], [7.817, 10.45, 7.274], [5.214, 10.201, 2.869], [3.984, 2.004, 2.127], [3.436, 0.745, 4.445], [0.153, 6.81, 8.005], [2.07, 1.025, 0.672], [2.868, 5.816, 9.017], [8.128, 5.482, 9.707], [7.978, 5.943, 3.497], [2.698, 1.427, 6.88], [5.947, 9.592, 5.572], [0.813, 2.227, 9.094], [9.508, 4.052, 4.574], [3.428, 8.873, 7.099], [5.633, 2.098, 4.134], [1.362, 8.777, 5.543], [0.868, 4.56, 10.411], [9.905, 0.678, 0.115], [6.43, 5.783, 1.453], [1.553, 4.584, 2.717], [9.044, 5.053, 6.928], [10.256, 7.966, 3.57], [5.488, 1.27, 7.282]], "Sc": [[2.136, 3.823, 8.802], [1.713, 10.194, 7.063], [1.467, 4.134, 4.639], [5.237, 2.481, 8.825]], "Si": [[6.32, 3.531, 4.154], [2.677, 1.959, 5.369], [6.377, 6.09, 3.022], [0.152, 5.637, 6.929], [0.673, 5.018, 1.47], [0.972, 0.864, 9.93], [0.927, 8.022, 2.395], [6.201, 10.356, 6.982], [4.602, 1.161, 3.35], [8.701, 4.503, 3.187], [8.974, 0.812, 6.394], [6.731, 5.967, 10.335], [8.614, 3.788, 5.967], [3.544, 1.712, 0.599], [0.103, 7.86, 5.188], [9.468, 9.618, 0.618], [4.368, 5.479, 8.485], [4.474, 8.304, 8.178]]}}, "structure_relaxed_by_dft": {"cubic_cell_side_angstrom": 10.46, "positions_angstrom": {"La": [[5.65, 9.344, 0.639], [3.872, 8.704, 4.588], [9.014, 3.291, 9.545], [1.526, 7.615, 9.731], [8.266, 7.758, 8.157], [7.76, 9.252, 3.952]], "O": [[9.091, 8.132, 5.838], [3.259, 3.392, 5.087], [5.531, 4.905, 3.761], [5.45, 5.235, 9.693], [0.51, 6.262, 5.452], [0.381, 9.2, 1.415], [1.465, 9.978, 9.137], [8.101, 9.636, 1.493], [3.913, 8.316, 9.679], [1.127, 4.379, 7.055], [4.692, 0.831, 10.313], [2.433, 8.205, 2.826], [4.961, 6.781, 7.66], [8.958, 2.432, 6.807], [7.526, 3.427, 3.009], [5.874, 9.202, 8.165], [9.59, 4.563, 1.857], [1.13, 2.162, 4.81], [6.698, 7.574, 10.037], [7.04, 2.609, 9.437], [0.726, 6.708, 1.446], [4.204, 4.03, 7.818], [7.072, 3.793, 5.566], [5.846, 7.569, 3.349], [3.505, 2.999, 10.086], [9.457, 8.63, 9.819], [8.605, 0.62, 4.868], [10.318, 0.181, 6.992], [7.825, 0.005, 7.297], [5.209, 10.227, 2.867], [3.985, 2.043, 2.111], [3.418, 0.749, 4.413], [0.118, 6.801, 8.016], [2.067, 1.033, 0.68], [2.877, 5.827, 8.986], [8.108, 5.497, 9.662], [7.97, 5.949, 3.544], [2.664, 1.337, 6.849], [5.981, 9.568, 5.584], [0.851, 2.219, 9.084], [9.515, 4.033, 4.559], [3.455, 8.844, 7.077], [5.628, 2.107, 4.128], [1.376, 8.759, 5.545], [0.885, 4.607, 10.415], [9.904, 0.685, 0.091], [6.506, 5.764, 1.463], [1.58, 4.594, 2.724], [9.042, 5.022, 6.919], [10.251, 7.98, 3.589], [5.467, 1.246, 7.259]], "Sc": [[2.142, 3.826, 8.828], [1.71, 10.129, 7.112], [1.472, 4.085, 4.647], [5.227, 2.446, 8.798]], "Si": [[6.322, 3.531, 4.135], [2.637, 1.928, 5.363], [6.386, 6.096, 3.028], [0.148, 5.624, 6.932], [0.692, 5.033, 1.491], [0.983, 0.859, 9.929], [0.914, 8.043, 2.415], [6.214, 10.351, 6.99], [4.579, 1.184, 3.331], [8.704, 4.519, 3.193], [8.997, 0.792, 6.41], [6.734, 5.985, 10.341], [8.634, 3.759, 5.949], [3.534, 1.718, 0.591], [0.092, 7.868, 5.207], [9.455, 9.64, 0.617], [4.389, 5.474, 8.494], [4.492, 8.291, 8.17]]}}, "run_times": ["a learned potential's quench at 7 K/ps in LAMMPS, 4 melts to a run, 4 runs (401 atoms): 2,743 to 3,949 s each on 4 vCPUs (AMD EPYC, Intel Xeon).", "a learned potential's quench of 6 small cells in LAMMPS (79 atoms): 244 s on 4 vCPUs (AMD EPYC).", "r²SCAN relaxation, 6 runs (79 to 82 atoms): 27 to 97 s each on 16 vCPUs (AMD EPYC, Intel Xeon).", "r²SCAN single point, 6 runs (79 to 82 atoms): 5 to 14 s each on 16 vCPUs (AMD EPYC, Intel Xeon).", "HSE06 single point, 6 runs (79 to 82 atoms): 14 to 37 s each on 16 vCPUs (AMD EPYC, Intel Xeon)."]}